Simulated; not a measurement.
{"formula": "Ta2S3", "space_group": "P6_322", "property": "Bader charges", "method": {"name": "r²SCAN, with Bader's analysis of the density", "program": "our DFT code", "known_error": "In our tests on over 100 crystals, our DFT code's and VASP's mean charges of an element differed by 0.01 e in the median, and by about 0.3 e at most, in perchlorates, where our DFT code's match a calculation with all the electrons."}, "notes": ["Sites are numbered by element in the order of the structure's list, and are given only where an element's atoms differ by 0.05 e or more.", "A Bader charge is not an oxidation state: in a salt it's usually smaller, and in an alloy it also counts how the atoms share the space.", "Our own script averages the atoms' charges, and gives any maximum of the density on a bond between two like atoms of a non-metal or metalloid to those atoms.", "The values leave out spin–orbit coupling.", "The remaining notes are on the crystal's structure and ground state.", "The magnetic orders were compared without spin–orbit coupling, which is strong on Ta, and can change which is lowest.", "r²SCAN can choose the wrong magnetic order, or give one to a crystal that really has none."], "caution": "The crystal's structure or ground state is in some doubt; see the notes after the results.", "structure": {"cell": {"a": 5.763, "c": 12.631}, "sites": [["Ta", "2a", 0, 0, 0], ["Ta", "2c", "1/3", "2/3", 0.25], ["Ta", "4f", "1/3", "2/3", 0.5024], ["S", "12i", -0.0014, 0.3316, 0.8754]], "relaxed_in": "r²SCAN", "starting_structure": "a guess, made by putting other elements into another crystal's structure, and relaxing or resizing it with learned potentials"}, "values": {"mean_charges_e": {"Ta": 1.63, "S": -1.09}, "charges_of_unlike_sites_e": {"Ta1": 1.6, "Ta2": 1.71, "Ta3": 1.61}, "mean_basin_volumes_Å3": {"Ta": 13.6, "S": 21.2}}, "ground_state": {"method": "r²SCAN", "program": "our DFT code", "energy_above_hull_meV_per_atom": 0, "magnetic_order": "antiferromagnetic"}, "notes_on_the_results": {"notes": ["The remaining notes are on the crystal's structure and ground state.", "Calculated moments can open a gap as narrow as this crystal's in one that is really a metal, as r²SCAN's do in TaSe₂, though a real gap may also be wider."]}, "run_times": {"this_property": ["Our DFT code, r²SCAN single point with Bader charges (20 atoms, 147 k-points, spin-polarised): 31 s on 16 vCPUs (AMD EPYC)."]}}